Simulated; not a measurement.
{"material": "Cmcm SrSn(111) on Pnma Sr₂Ge(001)", "family": "metals on semiconductors and insulators", "design": {"substrate": "Sr2Ge", "film": "SrSn", "fit": 1}, "method": "One abrupt interface between two stoichiometric slabs in vacuum, at 0 K, with the film strained to the substrate. Indices are on the axes of each space group's standard setting. Each crystal was relaxed beforehand in r²SCAN+rVV10 in VASP. The learned potential PET-MAD ranked its faces and endings, and with D3 chose the arrangement, and but for magnetic metals and some other magnets set the film's thinning and inner displacements and each slab's far face, which DFT holds as they are. r²SCAN+rVV10 in our DFT code (PAW, 480 eV, dipole correction) relaxed up to 6 Å on each side of the interface, and the same atoms of each slab alone, for up to three pairs of endings. The values are those of the pair with the highest work of separation less the cost of its two cuts, which is the potential's less what the bare slabs gain in DFT. Band edges are those of the unstrained bulk crystals in HSE06, plus any spin–orbit shift from r²SCAN in VASP, lined up by the atoms' potentials in each slab's middle, and followed to the interface along any field there.", "check_against_measurements": {"summary": "The barriers were compared with published measurements on 249 pairs, whatever face was measured and with a pair's two barriers related by its measured gap, and were 0.45 eV off for electrons and 0.53 for holes (root mean square), with the largest misses on wide gaps. Their differences between two substrates under one metal beat predicting none, though for electrons only narrowly without the gaps of over 5 eV, but those between two metals on one substrate didn't: they were 0.44 eV off against 0.38, though 70% of those measured at 0.2 eV or more had the right sign. The works were compared with those of 62 pairs, mostly from liquid drops on ceramics or glass and then raised by 28% (the median by which the solid metals' calculated surface energies exceed their liquids' measured surface tensions), and were 0.76 J/m² too high on average, most of all on nitrides, SiC and diamond, and their differences were worse than predicting none (1.04 against 0.54 J/m²). The dipole is unchecked. Where two metals' barriers were calculated to differ by 0.65 eV or more, the measured difference was typically a third of that, so a ranking of metals is the calculation's, and may not hold in real contacts. The 25 electron barriers that were calculated at 0.6 eV or less, with 1.5 eV or more for holes, were 0.5 eV too low on average. About a fifth of the library was added after this comparison: most of its magnets, ordered alloys and semimetals, every crystal of over 24 atoms, and those with Pr, Nd or a noble gas. Eleven electron barriers with those metals, seven of them Cr's, were then 0.77 eV off, or 0.43 without Cr on BN, which was 2.2 eV too low. Three more were stopped unfinished.", "properties": {"electron barrier": {"bar": "missed, with an error in a change of substrate of 0.63 eV, against a bar of 0.40 and 1.31 for predicting no change", "least_change_taken_as_resolved": "0.65 eV"}, "hole barrier": {"bar": "missed, with an error in a change of substrate of 0.80 eV, against a bar of 0.40 and 1.71 for predicting no change", "least_change_taken_as_resolved": "0.8 eV"}}, "failed": {"a barrier's change between two metals on one substrate": "an error of 0.44 eV, against a bar of 0.40 and 0.38 for predicting no change", "work of separation": "an error in a change of 1.04 J/m², against a bar of 0.45 and 0.54 for predicting no change"}}, "known_limit": "Against measurements of liquid metals on crystals with a gap, this method's works of separation did worse than predicting no change. They are those of ideal, clean faces, and can be many times the measured ones, above all on diamond, SiC and nitrides.", "warnings": ["Nothing tests how far the two crystals would react in time, or whether this interface could be grown. Other faces, endings or oxygen contents can give very different values."], "substrate": {"formula": "Sr2Ge", "space_group": "Pnma", "lattice_lengths_A": [8.11, 5.14, 9.569], "face": "(001)", "cells_in_the_ending": 1, "outer_planes_before_relaxing": "Sr, SrGe at 0.8 Å, SrGe at 2.5 Å", "on_the_relaxed_bare_face": "each element's outermost atom lies at a depth of 0.0 Å for Sr and 0.8 Å for Ge", "hse06_gap_eV": 0.78, "r2scan_rvv10_gap_without_spin_orbit_coupling_eV": 0.64, "spin_orbit_coupling_included": true, "bare_ionisation_energy_eV": 2.68, "bare_electron_affinity_eV": 1.9}, "film": {"formula": "SrSn", "space_group": "Cmcm", "lattice_lengths_A": [5.071, 12.067, 4.5], "face": "(111)", "cells_in_the_ending": 1, "outer_planes_before_relaxing": "SrSn, SrSn at 1.0 Å", "on_the_relaxed_bare_face": "each element's outermost atom lies at a depth of 0.0 Å for Sn and 0.1 Å for Sr", "note": "The lattice lengths are the unstrained crystal's, and the bare levels the strained film's.", "bare_work_function_eV": 3.42}, "fit": "2 cells of SrSn(111) on 2 of Sr₂Ge(001), with [11-2] along [100], in 83.4 Å² and 92 atoms; the film is strained by +2.7% and −4.4% in the plane and +0.4% along its normal", "values": {"electron_barrier_eV": 0.37, "hole_barrier_eV": 0.41, "work_of_separation_J_per_m2": 0.89, "shortest_distance_across_A": 2.82, "interface_dipole_eV": 1.16}, "standard_errors": {}, "definitions": {"electron_barrier_eV": "The substrate's conduction edge less the Fermi level.", "hole_barrier_eV": "The Fermi level less the substrate's valence edge.", "work_of_separation_J_per_m2": "The energy to part the interface into two relaxed slabs, with the film still strained.", "shortest_distance_across_A": "The shortest distance between an atom of the substrate and one of the film.", "interface_dipole_eV": "How far joining raises the film's levels against the substrate's, from where a common vacuum level puts them."}, "search": ["the learned potential PET-MAD, with D3's dispersion, relaxed 32 placings, and has a work of separation of 0.97 J/m² for this one", "Sr₂Ge ends, before relaxing and in one cell of its face, in Sr, SrGe at 0.8 Å, SrGe at 2.5 Å", "SrSn ends, before relaxing and in one cell of its face, in SrSn, SrSn at 1.0 Å"], "other_endings": [], "bonding": "shortest distance across 2.82 Å (Sn–Ge, the film's atom first); contacts within 1.17 times their covalent radii and 0.7 Å of both atoms' shortest: Sn–Ge 1.2 per nm² at 2.82 Å, Sr–Ge 1.2 per nm² at 3.30 Å, Sn–Sr 6.0 per nm² at 3.32–3.75 Å, Sr–Sr 6.0 per nm² at 3.71–4.20 Å", "structure": {"cell_A": [[0.0, 8.11, 0.0], [-10.28, 0.0, 0.0], [0.0, 0.0, 50.4]], "symbols": "Sr Ge Sr Sr Ge Sr Sr Ge Sr Sr Ge Sr Sr Ge Sr Sr Ge Sr Sr Ge Sr Sr Ge Sr Sr Ge Sr Sr Ge Sr Sr Ge Sr Sr Ge Sr Sr Ge Sr Sr Ge Sr Sr Ge Sr Sr Ge Sr Sr Ge Sr Sr Ge Sr Sr Ge Sr Sr Ge Sr Sn Sr Sr Sn Sn Sr Sr Sn Sn Sr Sr Sn Sn Sr Sr Sn Sn Sr Sr Sn Sn Sr Sr Sn Sn Sr Sr Sn Sn Sr Sr Sn", "substrate_atoms": 60, "positions_from_the_learned_potential_A": [[-1.28, 3.68, 7.57], [-3.86, 2.04, 8.37], [-3.86, 7.03, 8.21], [-1.29, 1.11, 9.97], [-1.29, 6.03, 10.01], [-3.86, 3.96, 10.82], [-3.86, 7.96, 12.26], [-1.29, 2.06, 12.96], [-1.29, 5.29, 13.18], [-3.86, 2.82, 14.69], [-3.86, 6.05, 14.91], [-1.29, 0.15, 15.61], [-1.29, 4.21, 17.04], [-3.86, 2.0, 17.75], [-3.86, 6.88, 17.97], [-1.29, 1.23, 19.47], [-1.29, 6.11, 19.7], [-3.86, 3.9, 20.4], [-3.86, 7.96, 21.83], [-1.29, 2.06, 22.53], [-1.29, 5.29, 22.75], [-3.86, 2.82, 24.26], [-3.86, 6.05, 24.48], [-1.29, 0.16, 25.16], [-1.29, 3.96, 26.75], [-3.77, 1.93, 27.26], [-3.75, 6.87, 27.56], [-1.33, 1.01, 29.39], [-1.35, 5.7, 29.6], [-4.19, 4.11, 29.84], [-6.42, 3.68, 7.57], [-9.0, 2.04, 8.37], [-9.0, 7.03, 8.21], [-6.43, 1.11, 9.97], [-6.43, 6.03, 10.01], [-9.0, 3.96, 10.82], [-9.0, 7.96, 12.26], [-6.43, 2.06, 12.96], [-6.43, 5.29, 13.18], [-9.0, 2.82, 14.69], [-9.0, 6.05, 14.91], [-6.43, 0.15, 15.61], [-6.43, 4.21, 17.04], [-9.0, 2.0, 17.75], [-9.0, 6.88, 17.97], [-6.43, 1.23, 19.47], [-6.43, 6.11, 19.7], [-9.0, 3.9, 20.4], [-9.0, 7.96, 21.83], [-6.43, 2.06, 22.53], [-6.43, 5.29, 22.75], [-9.0, 2.82, 24.26], [-9.0, 6.05, 24.48], [-6.42, 0.08, 25.23], [-6.41, 4.18, 26.49], [-9.06, 1.91, 27.31], [-9.09, 6.9, 27.59], [-6.31, 1.09, 29.02], [-6.45, 6.07, 28.99], [-8.82, 3.99, 29.67], [-9.84, 4.2, 42.83], [-7.71, 6.77, 42.7], [-6.74, 2.82, 42.03], [-9.78, 1.45, 41.87], [-6.54, 5.6, 39.65], [-9.58, 4.17, 39.43], [-8.53, 0.27, 38.75], [-6.42, 2.88, 38.55], [-8.38, 3.05, 36.4], [-6.22, 5.65, 36.21], [-0.07, 5.85, 35.45], [-8.23, 0.3, 35.2], [-4.92, 4.52, 33.21], [-7.86, 3.07, 33.15], [-1.81, 3.31, 32.56], [-10.12, 5.91, 32.01], [-4.7, 0.14, 42.83], [-2.57, 2.72, 42.7], [-1.6, 6.88, 42.03], [-4.64, 5.51, 41.87], [-1.4, 1.54, 39.65], [-4.44, 0.12, 39.43], [-3.39, 4.32, 38.75], [-1.28, 6.93, 38.55], [-3.2, 7.12, 36.33], [-1.05, 1.56, 36.22], [-5.16, 1.72, 35.49], [-3.05, 4.34, 35.44], [-10.05, 0.63, 32.77], [-2.88, 7.17, 32.78], [-6.94, 7.11, 32.1], [-4.84, 1.74, 32.06]], "relaxed_positions_A": [[-1.28, 3.68, 7.57], [-3.86, 2.04, 8.37], [-3.86, 7.03, 8.21], [-1.29, 1.11, 9.97], [-1.29, 6.03, 10.01], [-3.86, 3.96, 10.82], [-3.86, 7.96, 12.26], [-1.29, 2.06, 12.96], [-1.29, 5.29, 13.18], [-3.86, 2.82, 14.69], [-3.86, 6.05, 14.91], [-1.29, 0.15, 15.61], [-1.29, 4.21, 17.04], [-3.86, 2.0, 17.75], [-3.86, 6.88, 17.97], [-1.29, 1.23, 19.47], [-1.29, 6.11, 19.7], [-3.86, 3.9, 20.4], [-3.86, 7.96, 21.83], [-1.29, 2.06, 22.53], [-1.29, 5.29, 22.75], [-3.86, 2.82, 24.26], [-3.86, 6.05, 24.48], [-1.29, 0.17, 25.13], [-1.28, 3.97, 26.74], [-3.74, 1.93, 27.27], [-3.73, 6.88, 27.56], [-1.29, 1.02, 29.44], [-1.35, 5.71, 29.63], [-4.19, 4.11, 29.83], [-6.42, 3.68, 7.57], [-9.0, 2.04, 8.37], [-9.0, 7.03, 8.21], [-6.43, 1.11, 9.97], [-6.43, 6.03, 10.01], [-9.0, 3.96, 10.82], [-9.0, 7.96, 12.26], [-6.43, 2.06, 12.96], [-6.43, 5.29, 13.18], [-9.0, 2.82, 14.69], [-9.0, 6.05, 14.91], [-6.43, 0.15, 15.61], [-6.43, 4.21, 17.04], [-9.0, 2.0, 17.75], [-9.0, 6.88, 17.97], [-6.43, 1.23, 19.47], [-6.43, 6.11, 19.7], [-9.0, 3.9, 20.4], [-9.0, 7.96, 21.83], [-6.43, 2.06, 22.53], [-6.43, 5.29, 22.75], [-9.0, 2.82, 24.26], [-9.0, 6.05, 24.48], [-6.42, 0.09, 25.21], [-6.41, 4.21, 26.46], [-9.05, 1.93, 27.3], [-9.1, 6.92, 27.56], [-6.29, 1.1, 28.99], [-6.45, 6.08, 28.96], [-8.8, 3.99, 29.64], [-9.9, 4.18, 42.87], [-7.77, 6.75, 42.74], [-6.8, 2.8, 42.07], [-9.84, 1.43, 41.92], [-6.6, 5.58, 39.69], [-9.64, 4.15, 39.48], [-8.59, 0.25, 38.79], [-6.49, 2.86, 38.6], [-8.43, 3.04, 36.43], [-6.24, 5.62, 36.22], [-0.09, 5.85, 35.46], [-8.24, 0.3, 35.22], [-4.93, 4.5, 33.2], [-7.88, 3.08, 33.15], [-1.83, 3.32, 32.58], [-10.12, 5.92, 32.01], [-4.76, 0.12, 42.87], [-2.63, 2.7, 42.74], [-1.66, 6.86, 42.07], [-4.7, 5.49, 41.92], [-1.46, 1.52, 39.69], [-4.5, 0.1, 39.48], [-3.45, 4.3, 38.79], [-1.35, 6.91, 38.6], [-3.24, 7.09, 36.38], [-1.09, 1.55, 36.23], [-5.2, 1.72, 35.51], [-3.07, 4.33, 35.47], [-10.1, 0.61, 32.86], [-2.89, 7.15, 32.79], [-6.96, 7.11, 32.06], [-4.85, 1.74, 32.07]], "largest_force_eV_per_A": 0.04}, "run_times": ["structure search with the learned potential PET-MAD and D3 (92 atoms): 116 s on 16 vCPUs (AMD EPYC).", "r²SCAN+rVV10 potentials and edges of a bulk crystal in our DFT code (12 atoms): 7 s on 16 vCPUs (AMD EPYC).", "HSE06 band edges of a bulk crystal in our DFT code (12 atoms): 15 s on 16 vCPUs (Intel Xeon).", "r²SCAN+rVV10 relaxation of a slab in our DFT code, 3 runs (32 to 92 atoms): 19 to 184 s each on 16 vCPUs (AMD EPYC).", "r²SCAN+rVV10 single point of a slab in our DFT code, 3 runs (32 to 92 atoms): 34 to 245 s each on 16 vCPUs (AMD EPYC)."]}